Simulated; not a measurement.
{"material": "P4₂/nmc HfO₂(100) on P-31m SrSb₂O₆(10-12)", "family": "junctions of semiconductors and insulators", "design": {"substrate": "SrSb2O6", "film": "HfO2 P4_2/nmc", "fit": 1}, "method": "One abrupt interface between two stoichiometric slabs in vacuum, at 0 K, with the film strained to the substrate. Indices are on the axes of each space group's standard setting. Each crystal was relaxed beforehand in r²SCAN+rVV10 in VASP. The learned potential PET-MAD ranked its faces and endings, and with D3 chose the arrangement, and but for magnetic metals and some other magnets set the film's thinning and inner displacements and each slab's far face, which DFT holds as they are. r²SCAN+rVV10 in our DFT code (PAW, 480 eV, dipole correction) relaxed up to 6 Å on each side of the interface, and the same atoms of each slab alone, for up to three pairs of endings. The values are those of the pair with the highest work of separation less the cost of its two cuts, which is the potential's less what the bare slabs gain in DFT. Band edges are those of the unstrained bulk crystals in HSE06, plus any spin–orbit shift from r²SCAN in VASP, lined up by the atoms' potentials in each slab's middle, and followed to the interface along any field there.", "check_against_measurements": {"summary": "The valence offsets were compared with published measurements on 103 pairs, whatever face was measured, and the conduction offsets on 40, many of them derived from measured gaps. They were 0.91 and 0.93 eV off (root mean square). Half of the valence offsets were within 0.38 eV, but 19 missed by over 1 eV, and the worst by 3.9 eV. Sorted afterwards, those with a face that is said to be made neutral by a partly filled plane, or with a warning of a field, did no better than predicting no change, and those with a gap of over 6 eV were about 1.2 eV off. The work and the dipole are unchecked. About a fifth of the library was added after this comparison: most of its magnets, ordered alloys and semimetals, every crystal of over 24 atoms, and those with Pr, Nd or a noble gas.", "properties": {"valence offset": {"bar": "missed, with a mean error in a change of 0.92 eV, against a bar of 0.35 and 1.76 for predicting no change", "least_change_taken_as_resolved": "0.95 eV"}, "conduction offset": {"bar": "missed, with a mean error in a change of 0.70 eV, against a bar of 0.35 and 1.42 for predicting no change", "least_change_taken_as_resolved": "0.95 eV"}}}, "warnings": ["Nothing tests how far the two crystals would react in time, or whether this interface could be grown. Other faces, endings or oxygen contents can give very different values."], "substrate": {"formula": "SrSb2O6", "space_group": "P-31m", "lattice_lengths_A": [5.286, 5.286, 5.347], "face": "(10-12)", "cells_in_the_ending": 1, "outer_planes_before_relaxing": "SbO, O at 0.5 Å, SrO₂ at 1.0 Å, SbO at 1.6 Å", "on_the_relaxed_bare_face": "each element's outermost atom lies at a depth of 0.0 Å for O, 0.7 Å for Sb and 1.1 Å for Sr", "hse06_gap_eV": 4.86, "r2scan_rvv10_gap_without_spin_orbit_coupling_eV": 3.7, "spin_orbit_coupling_included": true, "bare_ionisation_energy_eV": 8.81, "bare_electron_affinity_eV": 3.95}, "film": {"formula": "HfO2", "space_group": "P4_2/nmc", "lattice_lengths_A": [3.564, 3.564, 5.152], "face": "(100)", "cells_in_the_ending": 1, "outer_planes_before_relaxing": "HfO₂, HfO₂ at 1.8 Å", "on_the_relaxed_bare_face": "each element's outermost atom lies at a depth of 0.0 Å for O and 0.4 Å for Hf", "note": "The lattice lengths are the unstrained crystal's, and the bare levels the strained film's.", "hse06_gap_eV": 6.3, "r2scan_rvv10_gap_without_spin_orbit_coupling_eV": 5.16, "spin_orbit_coupling_included": true, "bare_ionisation_energy_eV": 7.44, "bare_electron_affinity_eV": 1.14}, "fit": "3 cells of HfO₂(100) on 1 of SrSb₂O₆(10-12), with [001] along [1-210], in 56.0 Å² and 171 atoms; the film is strained by +2.6% and −0.8% in the plane and +0.2% along its normal", "values": {"valence_offset_eV": 0.83, "conduction_offset_eV": 2.28, "work_of_separation_J_per_m2": 1.99, "shortest_distance_across_A": 1.95, "interface_dipole_eV": -0.53, "alignment": "staggered (type II), with the lower conduction edge in SrSb₂O₆ and the higher valence edge in HfO₂"}, "standard_errors": {}, "definitions": {"valence_offset_eV": "The film's valence edge less the substrate's.", "conduction_offset_eV": "The film's conduction edge less the substrate's.", "work_of_separation_J_per_m2": "The energy to part the interface into two relaxed slabs, with the film still strained.", "shortest_distance_across_A": "The shortest distance between an atom of the substrate and one of the film.", "interface_dipole_eV": "How far joining raises the film's levels against the substrate's, from where a common vacuum level puts them."}, "search": ["the learned potential PET-MAD, with D3's dispersion, relaxed 32 placings, and has a work of separation of 1.99 J/m² for this one", "SrSb₂O₆ ends, before relaxing and in one cell of its face, in SbO, O at 0.5 Å, SrO₂ at 1.0 Å, SbO at 1.6 Å", "HfO₂ ends, before relaxing and in one cell of its face, in HfO₂, HfO₂ at 1.8 Å"], "other_endings": [], "bonding": "shortest distance across 1.95 Å (O–Sb, the film's atom first); contacts within 1.17 times their covalent radii and 0.7 Å of both atoms' shortest: O–Sb 3.6 per nm² at 1.95–2.04 Å, Hf–O 7.1 per nm² at 2.05–2.36 Å, O–Sr 3.6 per nm² at 2.53–2.56 Å", "structure": {"cell_A": [[5.286, 0.0, 0.0], [0.0, 10.603, 0.0], [0.0, 0.0, 50.4]], "symbols": "O Sb O O Sr O O Sb O O Sb O O Sr O O Sb O O Sb O O Sr O O Sb O O Sb O O Sr O O Sb O O Sb O O Sr O O Sb O O Sb O O Sr O O Sb O O Sb O O Sr O O Sb O O Sb O O Sr O O Sb O Hf O O Hf O O Hf O O Hf O O Hf O O Hf O O Hf O O Hf O O Hf O O Hf O O Hf O O Hf O O Hf O O Hf O O Hf O O Hf O O Hf O O Hf O O Hf O O Hf O O Hf O O Hf O O Hf O O Hf O O Hf O O Hf O O Hf O O Hf O O Hf O O Hf O O Hf O O Hf O O Hf O O", "substrate_atoms": 72, "positions_from_the_learned_potential_A": [[3.18, 9.72, 6.51], [2.91, 7.9, 7.18], [2.02, 6.42, 6.5], [1.01, 0.94, 7.31], [2.6, 4.29, 7.63], [4.48, 7.19, 7.84], [3.61, 1.9, 7.88], [2.61, 0.16, 8.15], [1.99, 8.86, 8.62], [0.6, 3.42, 8.77], [5.28, 1.49, 8.91], [4.27, 10.4, 9.21], [3.61, 4.82, 9.74], [5.27, 8.17, 9.87], [1.64, 0.8, 9.81], [1.0, 5.81, 10.28], [5.28, 4.1, 10.56], [4.62, 2.24, 10.68], [3.29, 7.29, 11.18], [2.63, 5.42, 11.37], [1.64, 3.71, 11.63], [1.0, 8.79, 12.04], [2.64, 1.44, 12.13], [4.29, 4.69, 12.21], [3.64, 9.76, 12.61], [2.64, 8.06, 12.9], [1.99, 6.18, 13.08], [0.65, 0.65, 13.48], [0.0, 9.38, 13.66], [4.29, 7.67, 13.95], [3.64, 2.14, 14.35], [-0.0, 5.39, 14.43], [1.65, 8.65, 14.52], [1.0, 3.11, 14.92], [5.29, 1.41, 15.2], [4.64, 10.14, 15.39], [3.29, 4.6, 15.79], [2.64, 2.73, 15.97], [1.65, 1.02, 16.26], [1.0, 6.09, 16.66], [2.64, 9.35, 16.74], [4.29, 2.0, 16.83], [3.64, 7.07, 17.23], [2.64, 5.36, 17.51], [1.99, 3.49, 17.7], [0.65, 8.56, 18.1], [0.0, 6.68, 18.28], [4.29, 4.98, 18.57], [3.64, 10.05, 18.97], [-0.0, 2.7, 19.05], [1.66, 5.97, 19.15], [0.99, 0.43, 19.56], [5.28, 9.31, 19.81], [4.62, 7.45, 20.0], [3.3, 1.88, 20.39], [2.64, 0.02, 20.59], [1.62, 8.94, 20.91], [1.02, 3.31, 21.3], [2.71, 6.72, 21.46], [4.28, 9.89, 21.43], [3.69, 4.33, 21.74], [2.7, 2.66, 22.12], [2.06, 0.79, 22.39], [0.59, 5.85, 22.55], [0.01, 3.98, 22.86], [4.37, 2.24, 23.14], [3.76, 7.71, 23.62], [0.05, 10.37, 23.57], [1.79, 3.5, 23.75], [1.17, 8.24, 23.99], [0.03, 6.7, 24.25], [4.43, 4.85, 24.45], [3.37, 8.15, 43.53], [4.52, 9.92, 43.9], [2.06, 9.92, 43.82], [0.67, 9.92, 42.31], [4.79, 8.15, 42.06], [2.08, 8.15, 41.98], [2.8, 8.15, 40.04], [3.76, 9.92, 40.07], [1.13, 9.92, 40.22], [0.09, 9.92, 38.38], [4.35, 8.15, 38.38], [1.71, 8.15, 38.38], [2.72, 8.15, 36.6], [3.75, 9.91, 36.6], [1.1, 9.91, 36.6], [0.09, 9.92, 34.81], [4.35, 8.15, 34.81], [1.71, 8.15, 34.81], [2.72, 8.15, 33.03], [3.75, 9.91, 33.03], [1.1, 9.91, 33.03], [0.09, 9.92, 31.24], [4.35, 8.15, 31.24], [1.71, 8.15, 31.24], [2.63, 8.24, 29.38], [3.54, 9.96, 29.81], [0.93, 9.62, 29.4], [0.29, 9.83, 27.42], [4.29, 8.34, 28.02], [1.61, 8.03, 27.33], [2.65, 8.25, 25.41], [4.0, 9.89, 25.71], [1.47, 10.14, 25.67], [3.37, 1.08, 43.53], [4.52, 2.85, 43.9], [2.06, 2.85, 43.82], [0.67, 2.85, 42.31], [4.79, 1.08, 42.06], [2.08, 1.08, 41.98], [2.8, 1.09, 40.04], [3.76, 2.85, 40.07], [1.13, 2.85, 40.22], [0.09, 2.85, 38.38], [4.35, 1.08, 38.38], [1.71, 1.09, 38.38], [2.72, 1.08, 36.6], [3.75, 2.85, 36.6], [1.1, 2.84, 36.6], [0.09, 2.85, 34.81], [4.35, 1.08, 34.81], [1.71, 1.09, 34.81], [2.72, 1.08, 33.03], [3.75, 2.85, 33.03], [1.1, 2.84, 33.03], [0.09, 2.85, 31.24], [4.35, 1.08, 31.24], [1.71, 1.09, 31.24], [2.81, 1.16, 29.57], [3.75, 2.97, 29.32], [1.08, 2.87, 29.38], [5.22, 3.0, 27.55], [4.44, 0.98, 27.75], [1.83, 0.69, 27.89], [2.88, 0.96, 26.26], [3.93, 2.66, 25.9], [1.42, 2.6, 26.19], [3.37, 4.62, 43.53], [4.52, 6.39, 43.9], [2.06, 6.39, 43.82], [0.67, 6.38, 42.31], [4.79, 4.62, 42.06], [2.08, 4.62, 41.98], [2.8, 4.62, 40.04], [3.76, 6.39, 40.07], [1.13, 6.39, 40.22], [0.09, 6.38, 38.38], [4.35, 4.62, 38.38], [1.71, 4.62, 38.38], [2.72, 4.61, 36.6], [3.75, 6.38, 36.6], [1.1, 6.38, 36.6], [0.09, 6.38, 34.81], [4.35, 4.62, 34.81], [1.71, 4.62, 34.81], [2.72, 4.61, 33.03], [3.75, 6.38, 33.03], [1.1, 6.38, 33.03], [0.09, 6.38, 31.24], [4.35, 4.62, 31.24], [1.71, 4.62, 31.24], [2.52, 4.65, 29.32], [3.71, 6.33, 29.37], [1.1, 6.42, 29.45], [5.14, 6.5, 27.8], [3.98, 4.72, 27.39], [1.34, 4.74, 27.55], [2.58, 4.26, 25.77], [4.41, 7.04, 25.95], [1.71, 6.08, 25.23]], "relaxed_positions_A": [[3.18, 9.72, 6.51], [2.91, 7.9, 7.18], [2.02, 6.42, 6.5], [1.01, 0.94, 7.31], [2.6, 4.29, 7.63], [4.48, 7.19, 7.84], [3.61, 1.9, 7.88], [2.61, 0.16, 8.15], [1.99, 8.86, 8.62], [0.6, 3.42, 8.77], [5.28, 1.49, 8.91], [4.27, 10.4, 9.21], [3.61, 4.82, 9.74], [5.27, 8.17, 9.87], [1.64, 0.8, 9.81], [1.0, 5.81, 10.28], [5.28, 4.1, 10.56], [4.62, 2.24, 10.68], [3.29, 7.29, 11.18], [2.63, 5.42, 11.37], [1.64, 3.71, 11.63], [1.0, 8.79, 12.04], [2.64, 1.44, 12.13], [4.29, 4.69, 12.21], [3.64, 9.76, 12.61], [2.64, 8.06, 12.9], [1.99, 6.18, 13.08], [0.65, 0.65, 13.48], [0.0, 9.38, 13.66], [4.29, 7.67, 13.95], [3.64, 2.14, 14.35], [0.0, 5.39, 14.43], [1.65, 8.65, 14.52], [1.0, 3.11, 14.92], [5.29, 1.41, 15.2], [4.64, 10.14, 15.39], [3.29, 4.6, 15.79], [2.64, 2.73, 15.97], [1.65, 1.02, 16.26], [1.0, 6.09, 16.66], [2.64, 9.35, 16.74], [4.29, 2.0, 16.83], [3.64, 7.07, 17.23], [2.64, 5.36, 17.51], [1.99, 3.49, 17.7], [0.65, 8.56, 18.1], [0.0, 6.68, 18.28], [4.29, 4.98, 18.57], [3.64, 10.05, 18.97], [0.0, 2.7, 19.05], [1.65, 5.97, 19.14], [0.99, 0.42, 19.55], [5.28, 9.31, 19.81], [4.62, 7.45, 20.0], [3.28, 1.88, 20.38], [2.64, 0.02, 20.59], [1.62, 8.95, 20.9], [1.01, 3.3, 21.29], [2.72, 6.73, 21.49], [4.27, 9.88, 21.42], [3.68, 4.32, 21.73], [2.69, 2.66, 22.11], [2.06, 0.79, 22.38], [0.59, 5.83, 22.54], [0.0, 3.97, 22.85], [4.36, 2.22, 23.12], [3.78, 7.7, 23.62], [0.05, 10.35, 23.57], [1.77, 3.47, 23.74], [1.19, 8.23, 23.99], [0.05, 6.68, 24.24], [4.44, 4.83, 24.44], [3.37, 8.15, 43.52], [4.51, 9.91, 43.89], [2.05, 9.92, 43.81], [0.66, 9.91, 42.3], [4.78, 8.15, 42.05], [2.08, 8.15, 41.97], [2.79, 8.15, 40.03], [3.76, 9.92, 40.06], [1.12, 9.91, 40.21], [0.08, 9.91, 38.37], [4.34, 8.15, 38.37], [1.7, 8.15, 38.37], [2.72, 8.14, 36.59], [3.74, 9.91, 36.59], [1.1, 9.91, 36.59], [0.08, 9.91, 34.8], [4.34, 8.15, 34.8], [1.7, 8.15, 34.8], [2.72, 8.14, 33.02], [3.74, 9.91, 33.02], [1.1, 9.91, 33.02], [0.08, 9.91, 31.23], [4.34, 8.15, 31.23], [1.7, 8.15, 31.23], [2.64, 8.24, 29.38], [3.54, 9.96, 29.8], [0.93, 9.61, 29.38], [0.3, 9.82, 27.4], [4.3, 8.34, 28.02], [1.62, 8.02, 27.3], [2.66, 8.24, 25.41], [4.03, 9.87, 25.71], [1.49, 10.15, 25.64], [3.37, 1.08, 43.52], [4.51, 2.85, 43.89], [2.05, 2.85, 43.81], [0.66, 2.85, 42.3], [4.78, 1.08, 42.05], [2.08, 1.08, 41.97], [2.79, 1.08, 40.03], [3.76, 2.85, 40.06], [1.12, 2.85, 40.21], [0.08, 2.85, 38.37], [4.34, 1.08, 38.37], [1.7, 1.08, 38.37], [2.72, 1.08, 36.59], [3.74, 2.84, 36.59], [1.1, 2.84, 36.59], [0.08, 2.85, 34.8], [4.34, 1.08, 34.8], [1.7, 1.08, 34.8], [2.72, 1.08, 33.02], [3.74, 2.84, 33.02], [1.1, 2.84, 33.02], [0.08, 2.85, 31.23], [4.34, 1.08, 31.23], [1.7, 1.08, 31.23], [2.81, 1.15, 29.56], [3.75, 2.97, 29.3], [1.09, 2.86, 29.36], [5.23, 2.99, 27.54], [4.46, 0.97, 27.73], [1.85, 0.67, 27.88], [2.9, 0.95, 26.26], [3.94, 2.66, 25.89], [1.44, 2.59, 26.19], [3.37, 4.61, 43.52], [4.51, 6.38, 43.89], [2.05, 6.38, 43.81], [0.66, 6.38, 42.3], [4.78, 4.61, 42.05], [2.08, 4.61, 41.97], [2.79, 4.62, 40.03], [3.76, 6.38, 40.06], [1.12, 6.38, 40.21], [0.08, 6.38, 38.37], [4.34, 4.61, 38.37], [1.7, 4.61, 38.37], [2.72, 4.61, 36.59], [3.74, 6.38, 36.59], [1.1, 6.37, 36.59], [0.08, 6.38, 34.8], [4.34, 4.61, 34.8], [1.7, 4.61, 34.8], [2.72, 4.61, 33.02], [3.74, 6.38, 33.02], [1.1, 6.37, 33.02], [0.08, 6.38, 31.23], [4.34, 4.61, 31.23], [1.7, 4.61, 31.23], [2.51, 4.64, 29.32], [3.71, 6.32, 29.36], [1.1, 6.41, 29.44], [5.13, 6.49, 27.8], [3.98, 4.72, 27.38], [1.34, 4.74, 27.53], [2.59, 4.25, 25.78], [4.43, 7.03, 25.94], [1.73, 6.07, 25.2]], "largest_force_eV_per_A": 0.019}, "run_times": ["structure search with the learned potential PET-MAD and D3 (171 atoms): 468 s on 16 vCPUs (AMD EPYC).", "r²SCAN+rVV10 potentials and edges of a bulk crystal in our DFT code, 2 runs (6 to 9 atoms): 4 to 5 s each on 16 vCPUs (AMD EPYC).", "HSE06 band edges of a bulk crystal in our DFT code, 2 runs (6 to 9 atoms): 7 to 9 s each on 16 vCPUs (AMD EPYC).", "r²SCAN+rVV10 relaxation of a slab in our DFT code, 3 runs (72 to 171 atoms): 115 to 1,108 s each on 16 vCPUs (Intel Xeon).", "r²SCAN+rVV10 single point of a slab in our DFT code, 3 runs (72 to 171 atoms): 61 to 242 s each on 16 vCPUs (Intel Xeon)."]}